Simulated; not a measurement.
{"material": "Pa-3 RuTe₂(100) on Fm-3m SrTe(100)", "family": "junctions of semiconductors and insulators", "design": {"substrate": "SrTe", "film": "RuTe2", "fit": 1}, "method": "One abrupt interface between two stoichiometric slabs in vacuum, at 0 K, with the film strained to the substrate. Indices are on the axes of each space group's standard setting. Each crystal was relaxed beforehand in r²SCAN+rVV10 in VASP. The learned potential PET-MAD ranked its faces and endings, and with D3 chose the arrangement, and but for magnetic metals and some other magnets set the film's thinning and inner displacements and each slab's far face, which DFT holds as they are. r²SCAN+rVV10 in our DFT code (PAW, 480 eV, dipole correction) relaxed up to 6 Å on each side of the interface, and the same atoms of each slab alone, for up to three pairs of endings. The values are those of the pair with the highest work of separation less the cost of its two cuts, which is the potential's less what the bare slabs gain in DFT. Band edges are those of the unstrained bulk crystals in HSE06, plus any spin–orbit shift from r²SCAN in VASP, lined up by the atoms' potentials in each slab's middle, and followed to the interface along any field there.", "check_against_measurements": {"summary": "The valence offsets were compared with published measurements on 103 pairs, whatever face was measured, and the conduction offsets on 40, many of them derived from measured gaps. They were 0.91 and 0.93 eV off (root mean square). Half of the valence offsets were within 0.38 eV, but 19 missed by over 1 eV, and the worst by 3.9 eV. Sorted afterwards, those with a face that is said to be made neutral by a partly filled plane, or with a warning of a field, did no better than predicting no change, and those with a gap of over 6 eV were about 1.2 eV off. The work and the dipole are unchecked. About a fifth of the library was added after this comparison: most of its magnets, ordered alloys and semimetals, every crystal of over 24 atoms, and those with Pr, Nd or a noble gas.", "properties": {"valence offset": {"bar": "missed, with a mean error in a change of 0.92 eV, against a bar of 0.35 and 1.76 for predicting no change", "least_change_taken_as_resolved": "0.95 eV"}, "conduction offset": {"bar": "missed, with a mean error in a change of 0.70 eV, against a bar of 0.35 and 1.42 for predicting no change", "least_change_taken_as_resolved": "0.95 eV"}}}, "known_limit": "Our DFT code often warns that a k-mesh, which is shifted off Γ, lacks the crystal's symmetry. For 107 bulk crystals with that warning, the HSE06 gaps were within 0.1 eV of VASP's. Its effect on the slabs is untested.", "warnings": ["Nothing tests how far the two crystals would react in time, or whether this interface could be grown. Other faces, endings or oxygen contents can give very different values."], "substrate": {"formula": "SrTe", "space_group": "Fm-3m", "lattice_lengths_A": [6.679, 6.679, 6.679], "face": "(100)", "cells_in_the_ending": 1, "outer_planes_before_relaxing": "SrTe, SrTe at 3.3 Å", "on_the_relaxed_bare_face": "each element's outermost atom lies at a depth of 0.0 Å for Te and 0.1 Å for Sr", "hse06_gap_eV": 2.2, "r2scan_rvv10_gap_without_spin_orbit_coupling_eV": 2.1, "spin_orbit_coupling_included": true, "bare_ionisation_energy_eV": 4.61, "bare_electron_affinity_eV": 2.42}, "film": {"formula": "RuTe2", "space_group": "Pa-3", "lattice_lengths_A": [6.417, 6.417, 6.417], "face": "(100)", "cells_in_the_ending": 1, "outer_planes_before_relaxing": "Te₂, Ru₂ at 0.8 Å, Te₂ at 1.6 Å", "on_the_relaxed_bare_face": "each element's outermost atom lies at a depth of 0.0 Å for Te and 0.9 Å for Ru", "note": "The lattice lengths are the unstrained crystal's, and the bare levels the strained film's.", "hse06_gap_eV": 0.7, "r2scan_rvv10_gap_without_spin_orbit_coupling_eV": 0.26, "spin_orbit_coupling_included": true, "bare_ionisation_energy_eV": 5.68, "bare_electron_affinity_eV": 4.98}, "fit": "1 cell of RuTe₂(100) on 2 of SrTe(100), with [001] along [001], in 44.6 Å² and 66 atoms; the film is strained by +4.1% and +4.1% in the plane and −1.4% along its normal", "values": {"valence_offset_eV": 0.05, "conduction_offset_eV": -1.44, "work_of_separation_J_per_m2": 0.62, "shortest_distance_across_A": 3.19, "interface_dipole_eV": 1.12, "alignment": "between types I and II, as the two valence edges are nearly level"}, "standard_errors": {}, "definitions": {"valence_offset_eV": "The film's valence edge less the substrate's.", "conduction_offset_eV": "The film's conduction edge less the substrate's.", "work_of_separation_J_per_m2": "The energy to part the interface into two relaxed slabs, with the film still strained.", "shortest_distance_across_A": "The shortest distance between an atom of the substrate and one of the film.", "interface_dipole_eV": "How far joining raises the film's levels against the substrate's, from where a common vacuum level puts them."}, "search": ["the learned potential PET-MAD, with D3's dispersion, relaxed 32 placings, and has a work of separation of 0.61 J/m² for this one", "SrTe ends, before relaxing and in one cell of its face, in SrTe, SrTe at 3.3 Å", "RuTe₂ ends, before relaxing and in one cell of its face, in Te₂, Ru₂ at 0.8 Å, Te₂ at 1.6 Å"], "other_endings": [], "bonding": "shortest distance across 3.19 Å (Te–Sr, the film's atom first); contacts within 1.17 times their covalent radii and 0.7 Å of both atoms' shortest: Te–Sr 4.5 per nm² at 3.19 Å", "structure": {"cell_A": [[4.723, 4.723, 0.0], [-4.723, 4.723, 0.0], [0.0, 0.0, 53.76]], "symbols": "Sr Te Sr Te Sr Te Sr Te Sr Te Sr Te Sr Te Sr Te Sr Te Sr Te Sr Te Sr Te Te Te Ru Ru Te Te Te Te Ru Ru Te Te Te Te Ru Ru Te Te Te Te Ru Ru Te Te Te Te Ru Ru Te Te Te Te Ru Ru Te Te Te Te Ru Ru Te Te", "substrate_atoms": 24, "positions_from_the_learned_potential_A": [[-2.36, 7.09, 7.09], [-4.72, 4.73, 6.96], [-4.72, 4.73, 10.3], [2.36, 2.37, 10.34], [2.36, 2.36, 13.65], [-4.72, 4.72, 13.65], [0.0, 0.0, 16.99], [2.36, 2.36, 16.99], [-2.35, 7.07, 20.37], [-0.01, 0.02, 20.27], [-0.01, 9.42, 23.51], [-2.31, 7.04, 23.76], [-2.36, 2.36, 7.09], [0.0, 4.73, 6.96], [0.01, 4.73, 10.3], [-2.36, 2.37, 10.34], [-2.36, 2.36, 13.65], [0.0, 4.72, 13.65], [0.0, 4.72, 16.99], [2.36, 7.08, 16.99], [-2.37, 2.37, 20.37], [0.02, 4.71, 20.27], [-0.02, 4.72, 23.51], [-2.4, 2.42, 23.77], [-0.18, 7.93, 46.8], [-1.5, 4.53, 46.8], [2.15, 7.01, 45.93], [-2.43, 6.86, 45.94], [-0.18, 1.03, 45.41], [1.04, 4.53, 45.41], [-1.32, 6.87, 43.66], [-2.56, 3.39, 43.66], [-0.2, 4.52, 42.92], [-0.19, 9.23, 42.93], [0.96, 2.16, 42.14], [2.17, 5.67, 42.14], [-0.19, 8.03, 40.55], [-1.4, 4.52, 40.54], [2.16, 6.88, 39.76], [-2.56, 6.88, 39.76], [-0.21, 1.0, 38.98], [1.0, 4.51, 38.98], [-1.36, 6.87, 37.38], [-2.57, 3.36, 37.38], [-0.2, 4.52, 36.6], [-0.2, 9.24, 36.6], [0.96, 2.16, 35.81], [2.17, 5.67, 35.82], [-0.19, 8.03, 34.22], [-1.4, 4.52, 34.22], [2.16, 6.88, 33.44], [-2.56, 6.88, 33.43], [-0.21, 1.0, 32.65], [1.0, 4.51, 32.65], [-1.33, 6.88, 31.06], [-2.56, 3.39, 31.06], [-0.19, 4.53, 30.27], [-0.19, 9.25, 30.27], [0.98, 2.17, 29.52], [2.17, 5.7, 29.52], [-0.22, 7.98, 27.84], [-1.45, 4.49, 27.84], [2.14, 6.78, 27.19], [2.06, 2.14, 27.19], [-0.23, 1.05, 26.5], [1.06, 4.49, 26.5]], "relaxed_positions_A": [[-2.36, 7.09, 7.09], [-4.72, 4.73, 6.96], [-4.72, 4.73, 10.3], [2.36, 2.37, 10.34], [2.36, 2.36, 13.65], [-4.72, 4.72, 13.65], [0.0, 0.0, 16.99], [2.36, 2.36, 16.99], [-2.35, 7.08, 20.36], [-0.01, 0.01, 20.27], [0.0, 9.43, 23.51], [-2.3, 7.05, 23.79], [-2.36, 2.36, 7.09], [0.0, 4.73, 6.96], [0.01, 4.73, 10.3], [-2.36, 2.37, 10.34], [-2.36, 2.36, 13.65], [0.0, 4.72, 13.65], [0.0, 4.72, 16.99], [2.36, 7.08, 16.99], [-2.37, 2.37, 20.36], [0.02, 4.71, 20.27], [-0.01, 4.72, 23.51], [-2.39, 2.42, 23.8], [-0.19, 7.93, 46.82], [-1.51, 4.52, 46.83], [2.15, 7.0, 45.96], [-2.43, 6.86, 45.96], [-0.19, 1.02, 45.44], [1.03, 4.52, 45.44], [-1.33, 6.87, 43.69], [-2.56, 3.39, 43.68], [-0.21, 4.51, 42.95], [-0.2, 9.23, 42.95], [0.96, 2.15, 42.17], [2.16, 5.67, 42.17], [-0.2, 8.03, 40.57], [-1.41, 4.51, 40.57], [2.16, 6.87, 39.79], [-2.57, 6.87, 39.79], [-0.21, 0.99, 39.01], [1.0, 4.51, 39.0], [-1.36, 6.87, 37.41], [-2.57, 3.35, 37.41], [-0.2, 4.51, 36.62], [-0.2, 9.23, 36.63], [0.96, 2.15, 35.84], [2.16, 5.67, 35.84], [-0.2, 8.03, 34.24], [-1.41, 4.51, 34.24], [2.16, 6.87, 33.46], [-2.57, 6.87, 33.46], [-0.21, 0.99, 32.68], [1.0, 4.51, 32.68], [-1.34, 6.87, 31.08], [-2.57, 3.37, 31.08], [-0.2, 4.52, 30.29], [-0.2, 9.24, 30.29], [0.97, 2.16, 29.54], [2.17, 5.69, 29.54], [-0.21, 7.98, 27.86], [-1.46, 4.5, 27.86], [2.15, 6.77, 27.22], [2.06, 2.14, 27.22], [-0.22, 1.06, 26.51], [1.07, 4.5, 26.51]], "largest_force_eV_per_A": 0.025}, "run_times": ["structure search with the learned potential PET-MAD and D3 (66 atoms): 141 s on 16 vCPUs (AMD EPYC).", "r²SCAN+rVV10 potentials and edges of a bulk crystal in our DFT code, 2 runs (2 to 12 atoms): 7 to 9 s each on 16 vCPUs (AMD EPYC).", "HSE06 band edges of a bulk crystal in our DFT code, 2 runs (2 to 12 atoms): 7 to 16 s each on 16 vCPUs (AMD EPYC, Intel Xeon).", "r²SCAN+rVV10 relaxation of a slab in our DFT code, 3 runs (24 to 66 atoms): 34 to 386 s each on 16 vCPUs (Intel Xeon).", "r²SCAN+rVV10 single point of a slab in our DFT code, 3 runs (24 to 66 atoms): 22 to 151 s each on 16 vCPUs (AMD EPYC, Intel Xeon)."]}